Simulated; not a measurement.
{"material": "amorphous La₅₁Al₂₆Si₁₄Ta₉ oxide", "family": "silicate, aluminate and oxynitride glasses", "design": {"Al": 26, "Mg": 0, "Sr": 0, "La": 51, "Y": 0, "Sc": 0, "Ta": 9, "Ti": 0, "nitrogen": 0}, "nominal_atomic_percent": {"La": 19.17, "Al": 9.77, "Si": 5.26, "Ta": 3.38, "O": 62.41}, "method": "One small cell of this glass, which a learned potential quenched from the melt. r²SCAN in the DFT code relaxed the atoms without spin, in a cell whose volume the potential had set, and HSE06 was run on the result. A gap lies between a cell's highest filled and lowest empty levels at Γ, so tail and defect states count. The formation energy is from the elements' crystals and O₂ and N₂ molecules, with no correction. The quench is many orders of magnitude faster than any real melt's, and the glass has no hydrogen or pores, so a deposited film may be denser or lighter. This composition may crystallise or unmix when it is really melted.", "check_against_measurements": "None of these values has been checked against measurements.", "atoms_in_the_cell": {"Al": 8, "La": 15, "O": 50, "Si": 4, "Ta": 3}, "shows_crystalline_order": false, "formation_energy_ev_per_atom": -3.401, "r2scan_gap_ev": 4.537, "hse06_gap_ev": 5.686, "relaxation": {"converged": true, "steps": 7, "energy_change_ev": -0.129, "largest_force_left_ev_per_angstrom": 0.04}, "structure_from_the_learned_potential": {"cubic_cell_side_angstrom": 10.517, "positions_angstrom": {"Al": [[2.329, 1.284, 0.006], [9.751, 3.739, 3.731], [1.944, 4.659, 3.069], [4.621, 9.553, 0.546], [0.145, 3.939, 6.863], [0.171, 10.047, 0.334], [0.942, 1.589, 2.611], [7.015, 3.964, 2.291]], "La": [[8.978, 2.552, 10.078], [5.269, 4.781, 5.086], [0.606, 6.522, 0.804], [5.203, 1.19, 8.446], [4.566, 6.21, 1.78], [2.074, 9.329, 8.275], [8.341, 7.051, 3.446], [2.903, 4.314, 9.119], [1.71, 7.053, 5.102], [2.148, 1.72, 5.752], [5.562, 8.855, 5.088], [3.929, 2.262, 2.298], [7.625, 0.461, 2.269], [7.809, 9.338, 9.096], [8.388, 1.7, 6.413]], "O": [[3.235, 0.591, 7.449], [1.921, 2.993, 3.532], [9.041, 0.076, 0.283], [5.213, 0.492, 3.439], [3.116, 5.531, 4.091], [6.82, 5.483, 1.332], [8.67, 9.679, 6.777], [2.534, 5.04, 1.437], [1.881, 3.724, 7.055], [4.44, 2.483, 4.905], [2.31, 0.659, 3.548], [6.144, 10.3, 0.303], [1.068, 6.053, 8.947], [7.541, 1.211, 8.554], [3.69, 2.246, 10.065], [0.739, 10.31, 1.976], [9.429, 4.857, 0.232], [3.176, 8.835, 4.457], [7.258, 2.591, 1.266], [9.79, 2.955, 7.992], [5.314, 4.055, 2.793], [8.179, 4.521, 3.485], [0.288, 5.203, 3.348], [4.198, 6.125, 9.761], [3.244, 0.09, 1.03], [8.813, 7.299, 1.125], [5.966, 8.756, 7.569], [5.962, 0.615, 6.06], [10.031, 8.169, 4.861], [7.411, 9.129, 3.675], [9.823, 2.176, 2.859], [4.091, 8.89, 9.532], [7.124, 2.045, 4.243], [4.969, 3.592, 8.105], [9.011, 6.928, 8.826], [7.286, 4.517, 9.213], [3.46, 7.438, 7.191], [1.565, 7.799, 2.679], [1.537, 2.309, 1.119], [0.252, 8.05, 7.276], [6.566, 7.35, 9.795], [0.695, 8.537, 10.199], [7.054, 3.732, 6.6], [0.654, 10.304, 6.177], [4.198, 8.544, 1.934], [10.144, 3.167, 5.365], [5.99, 6.704, 4.089], [5.858, 5.916, 7.378], [1.041, 0.556, 9.636], [10.261, 5.643, 6.716]], "Si": [[10.042, 9.139, 6.158], [10.381, 6.601, 8.019], [6.359, 4.418, 7.888], [5.684, 1.446, 4.697]], "Ta": [[7.951, 6.058, 10.387], [4.925, 7.373, 8.438], [2.541, 9.401, 2.73]]}}, "structure_relaxed_by_dft": {"cubic_cell_side_angstrom": 10.517, "positions_angstrom": {"Al": [[2.315, 1.276, 0.011], [9.767, 3.728, 3.735], [1.965, 4.665, 3.072], [4.602, 9.537, 0.54], [0.162, 3.933, 6.845], [0.162, 10.045, 0.334], [0.932, 1.571, 2.61], [7.031, 3.946, 2.327]], "La": [[8.937, 2.567, 10.04], [5.31, 4.78, 5.11], [0.603, 6.519, 0.782], [5.205, 1.155, 8.478], [4.601, 6.195, 1.736], [2.053, 9.313, 8.265], [8.325, 7.047, 3.422], [2.908, 4.312, 9.104], [1.694, 7.064, 5.074], [2.167, 1.704, 5.748], [5.58, 8.889, 5.076], [3.917, 2.277, 2.298], [7.632, 0.469, 2.263], [7.842, 9.318, 9.093], [8.391, 1.71, 6.407]], "O": [[3.232, 0.585, 7.447], [1.937, 3.007, 3.538], [9.035, 0.095, 0.267], [5.239, 0.482, 3.456], [3.118, 5.556, 4.092], [6.886, 5.506, 1.396], [8.679, 9.688, 6.776], [2.567, 5.014, 1.434], [1.901, 3.724, 7.04], [4.437, 2.49, 4.898], [2.29, 0.659, 3.53], [6.117, 10.295, 0.261], [1.042, 6.025, 8.941], [7.561, 1.223, 8.546], [3.677, 2.232, 10.064], [0.729, 10.303, 1.975], [9.426, 4.876, 0.235], [3.144, 8.868, 4.448], [7.236, 2.589, 1.275], [9.817, 2.945, 7.981], [5.314, 4.085, 2.793], [8.198, 4.52, 3.509], [0.302, 5.197, 3.333], [4.175, 6.121, 9.777], [3.233, 0.077, 1.031], [8.815, 7.363, 1.076], [5.957, 8.788, 7.601], [5.979, 0.655, 6.069], [10.008, 8.174, 4.858], [7.408, 9.127, 3.676], [9.816, 2.163, 2.859], [4.054, 8.866, 9.532], [7.095, 2.101, 4.221], [4.976, 3.567, 8.118], [8.993, 6.882, 8.804], [7.26, 4.523, 9.253], [3.48, 7.437, 7.172], [1.523, 7.824, 2.678], [1.55, 2.302, 1.135], [0.244, 8.033, 7.284], [6.54, 7.344, 9.82], [0.671, 8.532, 10.196], [7.061, 3.77, 6.625], [0.668, 10.276, 6.168], [4.195, 8.528, 1.94], [10.184, 3.143, 5.355], [6.027, 6.725, 4.141], [5.828, 5.907, 7.421], [1.054, 0.53, 9.64], [10.28, 5.636, 6.686]], "Si": [[10.044, 9.125, 6.165], [10.363, 6.575, 8.002], [6.353, 4.417, 7.922], [5.689, 1.464, 4.702]], "Ta": [[7.954, 6.07, 10.414], [4.917, 7.39, 8.434], [2.534, 9.398, 2.715]]}}, "run_times": ["a learned potential's quench at 7 K/ps in LAMMPS, 4 melts to a run, 4 runs (401 to 402 atoms): 2,894 to 4,217 s each on 4 vCPUs (AMD EPYC).", "a learned potential's quench of 6 small cells in LAMMPS (80 atoms): 215 s on 4 vCPUs (AMD EPYC).", "r²SCAN relaxation, 6 runs (80 to 82 atoms): 31 to 70 s each on 16 vCPUs (AMD EPYC, Intel Xeon).", "r²SCAN single point, 6 runs (80 to 82 atoms): 9 to 15 s each on 16 vCPUs (AMD EPYC, Intel Xeon).", "HSE06 single point, 6 runs (80 to 82 atoms): 17 to 50 s each on 16 vCPUs (AMD EPYC, Intel Xeon)."]}